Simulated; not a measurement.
{"series": "Adsorption of H2S on bare TiO₂ and SrTiO₃", "what_changes": "the form and face", "about": "These values are gathered from the members' own records, and the series may have further members that aren't given here. A pair of members is compared in the methods that have both. The methods disagree on it if two put it in opposite orders, each by more than any stated margin, and it's otherwise too close to tell if one is within that margin. Signs are counted likewise. A percentage is null where the mean size is within the margin. Agreement between methods doesn't show that they're right.", "quantities": [{"quantity": "adsorption energy, in eV", "methods_and_checks": ["Plane-wave PAW DFT, with one adsorbate in a periodic slab's cell. A learned potential proposed the poses, r²SCAN+rVV10 relaxed the best, and the other functionals took its lowest structure, which they relaxed again on metals and left as it was elsewhere, so another form may be lower in them. Each value is for the lowest structure found in which the adsorbate stays whole, counted from the clean slab and the free adsorbate, and is negative for binding. A member that reacted in every start, or in effect in its lowest structure, is missing. Reactions weren't searched for and no barrier was calculated, so a member with no remark on a lower product may be only metastable too. Members can also differ in their cell, as each one's coverage shows, and unlike surfaces in their slab's thickness and in how fully they're ended."], "members": [{"member": "bare rutile TiO₂(110)", "note": "0.9 per nm²; S bonded to the surface's Ti at 2.71 Å, hydrogen-bonded; its class is unchecked against measurements", "r²SCAN+rVV10": -0.82, "rev-vdW-DF2": -0.73, "RPBE-D3": -0.68, "HSE06-D3": -0.9, "ωB97M-V": -0.79}, {"member": "bare anatase TiO₂(101)", "note": "0.9 per nm²; S bonded to the surface's Ti at 2.79 Å, hydrogen-bonded; its class is unchecked against measurements", "r²SCAN+rVV10": -0.75, "rev-vdW-DF2": -0.66, "RPBE-D3": -0.64, "HSE06-D3": -0.8, "ωB97M-V": -0.71}, {"member": "bare anatase TiO₂(001)", "note": "0.8 per nm²; S bonded to the surface's Ti at 2.61 Å, with 1 Ti–O bond of the slab opened; counted from a metastable form of the clean slab; the search also met a lower product of a reaction, at -1.67 eV in r²SCAN+rVV10; its class is unchecked against measurements", "r²SCAN+rVV10": -0.85, "rev-vdW-DF2": -0.76, "RPBE-D3": -0.77, "HSE06-D3": -1.04, "ωB97M-V": -0.86}, {"member": "bare tetragonal SrTiO₃(001), TiO₂-ended", "note": "0.8 per nm²; S bonded to the surface's Ti at 2.69 Å; its class is unchecked against measurements", "r²SCAN+rVV10": -0.68, "rev-vdW-DF2": -0.6, "RPBE-D3": -0.57, "HSE06-D3": -0.77, "ωB97M-V": -0.68}, {"member": "bare tetragonal SrTiO₃(001), SrO-ended", "note": "0.8 per nm²; S bonded to the surface's Sr at 3.25 Å; the search also met a lower product of a reaction, at -1.95 eV in r²SCAN+rVV10; its class is unchecked against measurements", "r²SCAN+rVV10": -0.47, "rev-vdW-DF2": -0.41, "RPBE-D3": -0.32, "HSE06-D3": -0.55, "ωB97M-V": -0.44}], "agreement": {"margin": 0.05, "all methods": {"on_each_member's_sign": {"agree": 5, "disagree": 0}, "on_each_pair's_order": {"agree": 7, "disagree": 0, "too_close_to_tell": 3}}, "rev-vdW-DF2 against r²SCAN+rVV10": {"on_each_member's_sign": {"agree": 5, "disagree": 0}, "on_each_pair's_order": {"agree": 9, "disagree": 0, "too_close_to_tell": 1}, "mean_difference": 0.082, "mean_absolute_difference_as_percent_of_the_mean_size": 11.5, "mean_absolute_difference_in_changes_between_members_as_percent_of_their_mean_size": 7.8}, "RPBE-D3 against r²SCAN+rVV10": {"on_each_member's_sign": {"agree": 5, "disagree": 0}, "on_each_pair's_order": {"agree": 8, "disagree": 0, "too_close_to_tell": 2}, "mean_difference": 0.118, "mean_absolute_difference_as_percent_of_the_mean_size": 16.5, "mean_absolute_difference_in_changes_between_members_as_percent_of_their_mean_size": 18.9}, "HSE06-D3 against r²SCAN+rVV10": {"on_each_member's_sign": {"agree": 5, "disagree": 0}, "on_each_pair's_order": {"agree": 8, "disagree": 0, "too_close_to_tell": 2}, "mean_difference": -0.098, "mean_absolute_difference_as_percent_of_the_mean_size": 13.7, "mean_absolute_difference_in_changes_between_members_as_percent_of_their_mean_size": 32.2}, "ωB97M-V against r²SCAN+rVV10": {"on_each_member's_sign": {"agree": 5, "disagree": 0}, "on_each_pair's_order": {"agree": 8, "disagree": 0, "too_close_to_tell": 2}, "mean_difference": 0.018, "mean_absolute_difference_as_percent_of_the_mean_size": 3.1, "mean_absolute_difference_in_changes_between_members_as_percent_of_their_mean_size": 14.4}}}]}